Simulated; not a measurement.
{"material": "I4/mmm Rb₂HgO₂(001) on Fm-3m NiO(100)", "family": "junctions of semiconductors and insulators", "design": {"substrate": "NiO", "film": "Rb2HgO2", "fit": 1}, "method": "One abrupt interface between two stoichiometric slabs in vacuum, at 0 K, with the film strained to the substrate. Indices are on the axes of each space group's standard setting. Each crystal was relaxed beforehand in r²SCAN+rVV10 in VASP. The learned potential PET-MAD ranked its faces and endings, and with D3 chose the arrangement, and but for magnetic metals and some other magnets set the film's thinning and inner displacements and each slab's far face, which DFT holds as they are. r²SCAN+rVV10 in our DFT code (PAW, 480 eV, dipole correction) relaxed up to 6 Å on each side of the interface, and the same atoms of each slab alone, for up to three pairs of endings. The values are those of the pair with the highest work of separation less the cost of its two cuts, which is the potential's less what the bare slabs gain in DFT. Band edges are those of the unstrained bulk crystals in HSE06, plus any spin–orbit shift from r²SCAN in VASP, lined up by the atoms' potentials in each slab's middle, and followed to the interface along any field there.", "check_against_measurements": {"summary": "The valence offsets were compared with published measurements on 103 pairs, whatever face was measured, and the conduction offsets on 40, many of them derived from measured gaps. They were 0.91 and 0.93 eV off (root mean square). Half of the valence offsets were within 0.38 eV, but 19 missed by over 1 eV, and the worst by 3.9 eV. Sorted afterwards, those with a face that is said to be made neutral by a partly filled plane, or with a warning of a field, did no better than predicting no change, and those with a gap of over 6 eV were about 1.2 eV off. The work and the dipole are unchecked. About a fifth of the library was added after this comparison: most of its magnets, ordered alloys and semimetals, every crystal of over 24 atoms, and those with Pr, Nd or a noble gas.", "properties": {"valence offset": {"bar": "missed, with a mean error in a change of 0.92 eV, against a bar of 0.35 and 1.76 for predicting no change", "least_change_taken_as_resolved": "0.95 eV"}, "conduction offset": {"bar": "missed, with a mean error in a change of 0.70 eV, against a bar of 0.35 and 1.42 for predicting no change", "least_change_taken_as_resolved": "0.95 eV"}}}, "known_limit": "Our DFT code often warns that a k-mesh, which is shifted off Γ, lacks the crystal's symmetry. For 107 bulk crystals with that warning, the HSE06 gaps were within 0.1 eV of VASP's. Its effect on the slabs is untested.", "warnings": ["HSE06 can miss a magnet's gap by over 1 eV. It makes those of iron(III)'s and chromium(III)'s oxides too wide, and those of manganese(II)'s compounds too narrow.", "Nothing tests how far the two crystals would react in time, or whether this interface could be grown. Other faces, endings or oxygen contents can give very different values."], "substrate": {"formula": "NiO", "space_group": "Fm-3m", "lattice_lengths_A": [4.149, 4.149, 4.149], "face": "(100)", "cells_in_the_ending": 1, "outer_planes_before_relaxing": "Ni₂O₂, Ni₂O₂ at 2.1 Å", "on_the_relaxed_bare_face": "each element's outermost atom lies at a depth of 0.0 Å for O and 0.0 Å for Ni", "space_group_note": "The group is that without the spins. The cell was relaxed in a magnetic order of lower symmetry.", "hse06_gap_eV": 4.63, "r2scan_rvv10_gap_without_spin_orbit_coupling_eV": 2.4, "spin_orbit_coupling_included": false, "bare_ionisation_energy_eV": 6.06, "bare_electron_affinity_eV": 1.44}, "film": {"formula": "Rb2HgO2", "space_group": "I4/mmm", "lattice_lengths_A": [4.087, 4.087, 14.263], "face": "(001)", "cells_in_the_ending": 1, "outer_planes_before_relaxing": "Rb, O at 0.4 Å, Hg at 2.4 Å", "on_the_relaxed_bare_face": "each element's outermost atom lies at a depth of 0.0 Å for Rb, 0.4 Å for O and 2.4 Å for Hg", "note": "The lattice lengths are the unstrained crystal's, and the bare levels the strained film's.", "hse06_gap_eV": 3.39, "r2scan_rvv10_gap_without_spin_orbit_coupling_eV": 2.46, "spin_orbit_coupling_included": true, "bare_ionisation_energy_eV": 3.8, "bare_electron_affinity_eV": 0.41}, "fit": "2 cells of Rb₂HgO₂(001) on 2 of NiO(100), with [110] along [01-1], in 34.4 Å² and 102 atoms; the film is strained by +1.6% and +1.4% in the plane and −0.6% along its normal", "values": {"valence_offset_eV": -0.5, "conduction_offset_eV": -1.74, "work_of_separation_J_per_m2": 0.46, "shortest_distance_across_A": 2.43, "interface_dipole_eV": -2.77, "alignment": "staggered (type II), with the lower conduction edge in Rb₂HgO₂ and the higher valence edge in NiO"}, "standard_errors": {}, "definitions": {"valence_offset_eV": "The film's valence edge less the substrate's.", "conduction_offset_eV": "The film's conduction edge less the substrate's.", "work_of_separation_J_per_m2": "The energy to part the interface into two relaxed slabs, with the film still strained.", "shortest_distance_across_A": "The shortest distance between an atom of the substrate and one of the film.", "interface_dipole_eV": "How far joining raises the film's levels against the substrate's, from where a common vacuum level puts them."}, "search": ["the learned potential PET-MAD, with D3's dispersion, relaxed 32 placings, and has a work of separation of 0.65 J/m² for this one", "NiO ends, before relaxing and in one cell of its face, in Ni₂O₂, Ni₂O₂ at 2.1 Å", "Rb₂HgO₂ ends, before relaxing and in one cell of its face, in Rb, O at 0.4 Å, Hg at 2.4 Å", "the potential has no spin, and was given Mg in place of Ni"], "other_endings": [], "bonding": "shortest distance across 2.43 Å (O–Ni, the film's atom first); contacts within 1.17 times their covalent radii and 0.7 Å of both atoms' shortest: Rb–Ni 5.8 per nm² at 2.70 Å, Rb–O 23.2 per nm² at 3.27–3.28 Å", "magnetism": ["bulk NiO is antiferromagnetic, with 1.6 µB on Ni, which came lowest from 3 collinear starts in VASP's r²SCAN before it was relaxed, by 170 meV for each magnetic atom; longer and non-collinear orders weren't tried, and the real crystal's may differ", "in our DFT code's spheres, which differ from VASP's, its magnetic atoms nearest the interface have 1.5 to 1.6 µB on Ni, against 1.6 µB on Ni at the bare face; inside the slab they have 1.6 µB on Ni", "NiO's cells are counted as magnetic ones, and its slab's moments needn't cancel", "with spins started as in the bulk, the joined cell has 0.0 µB, and its parts 0.0"], "moments_of_the_structures_atoms_bohr_magnetons": [1.56, 0.06, -1.56, -0.06, 1.58, -0.03, -1.58, 0.03, 1.56, -0.0, -1.56, 0.0, 1.57, -0.0, -1.57, 0.0, 1.57, -0.0, -1.57, 0.0, 1.57, -0.0, -1.57, -0.0, 1.57, -0.0, -1.55, 0.0, 1.57, 0.05, -1.57, -0.01, 1.5, -0.05, -1.6, 0.05, 1.56, 0.06, -1.56, -0.06, 1.58, -0.03, -1.58, 0.03, 1.56, -0.0, -1.56, 0.0, 1.57, -0.0, -1.57, 0.0, 1.57, -0.0, -1.57, 0.0, 1.57, 0.0, -1.57, 0.0, 1.55, -0.0, -1.57, 0.0, 1.57, 0.01, -1.57, -0.05, 1.6, -0.05, -1.5, 0.05, -0.0, -0.0, -0.0, -0.0, 0.0, -0.0, 0.0, 0.0, -0.0, -0.0, -0.0, -0.01, -0.0, -0.01, -0.01, 0.0, 0.0, 0.0, 0.0, -0.0, 0.0, -0.0, -0.0, 0.0, 0.0, 0.0, 0.01, 0.0, 0.01, 0.01], "structure": {"cell_A": [[0.0, 5.862, 0.0], [-5.873, 0.0, 0.0], [0.0, 0.0, 51.2]], "symbols": "Ni O Ni O Ni O Ni O Ni O Ni O Ni O Ni O Ni O Ni O Ni O Ni O Ni O Ni O Ni O Ni O Ni O Ni O Ni O Ni O Ni O Ni O Ni O Ni O Ni O Ni O Ni O Ni O Ni O Ni O Ni O Ni O Ni O Ni O Ni O Ni O Rb O Hg O Rb Rb O Hg O Rb Rb O Hg O Rb Rb O Hg O Rb Rb O Hg O Rb Rb O Hg O Rb", "substrate_atoms": 72, "positions_from_the_learned_potential_A": [[-2.94, 5.84, 6.61], [-1.47, 1.44, 6.6], [-2.94, 2.91, 6.61], [-1.47, 4.37, 6.6], [-1.47, 1.44, 8.71], [-2.94, 2.91, 8.73], [-1.47, 4.37, 8.71], [-2.94, 5.84, 8.73], [-2.94, 2.91, 10.81], [-1.47, 4.37, 10.83], [-2.94, 5.84, 10.81], [-1.47, 1.44, 10.83], [-1.47, 4.37, 12.92], [-2.94, 5.84, 12.92], [-1.47, 1.44, 12.92], [-2.94, 2.91, 12.92], [-2.94, 5.84, 15.0], [-1.47, 1.45, 15.0], [-2.94, 2.91, 15.0], [-1.47, 4.38, 15.0], [-1.47, 1.45, 17.07], [-2.94, 2.92, 17.07], [-1.47, 4.38, 17.07], [-2.94, 5.85, 17.07], [-2.94, 2.92, 19.2], [-1.47, 4.38, 19.15], [-2.93, 5.85, 19.19], [-1.47, 1.45, 19.15], [-1.46, 4.38, 21.32], [-2.93, 5.85, 21.25], [-1.47, 1.45, 21.32], [-2.93, 2.92, 21.24], [-2.93, 5.85, 23.23], [-1.46, 1.45, 23.45], [-2.93, 2.92, 23.82], [-1.46, 4.38, 23.45], [-0.0, 5.84, 6.61], [-4.41, 1.44, 6.6], [-0.0, 2.91, 6.61], [-4.41, 4.37, 6.6], [-4.41, 1.44, 8.71], [-0.0, 2.91, 8.73], [-4.41, 4.37, 8.71], [-0.0, 5.84, 8.73], [-0.0, 2.91, 10.81], [-4.41, 4.37, 10.83], [-0.0, 5.84, 10.81], [-4.41, 1.44, 10.83], [-4.4, 4.37, 12.92], [-5.87, 5.84, 12.92], [-4.4, 1.44, 12.92], [-5.87, 2.91, 12.92], [-5.87, 5.84, 15.0], [-4.4, 1.45, 15.0], [-5.87, 2.91, 15.0], [-4.4, 4.38, 15.0], [-4.4, 1.45, 17.07], [-5.87, 2.92, 17.07], [-4.4, 4.38, 17.07], [-5.87, 5.85, 17.07], [-5.87, 2.92, 19.19], [-4.4, 4.38, 19.15], [-5.87, 5.85, 19.2], [-4.4, 1.45, 19.15], [-4.4, 4.38, 21.32], [-5.87, 5.85, 21.24], [-4.4, 1.45, 21.32], [-5.87, 2.92, 21.25], [-5.87, 5.85, 23.82], [-4.4, 1.45, 23.45], [-5.87, 2.92, 23.23], [-4.4, 4.38, 23.45], [-0.01, 2.92, 44.6], [-2.94, 2.92, 44.16], [-2.94, 2.92, 42.19], [-2.94, 2.92, 40.22], [-0.01, 2.92, 39.83], [-2.94, 2.92, 37.48], [-0.01, 2.92, 37.1], [-0.01, 2.92, 35.11], [-0.01, 2.92, 33.13], [-2.94, 2.92, 32.75], [-0.01, 2.92, 30.39], [-2.95, 2.91, 29.92], [-2.94, 2.92, 27.97], [-2.93, 2.92, 25.98], [-5.87, 2.93, 26.05], [-2.94, 5.85, 44.6], [-0.0, 5.85, 44.16], [-0.01, 5.85, 42.19], [-0.01, 5.85, 40.22], [-2.94, 5.85, 39.83], [-0.01, 5.85, 37.48], [-2.94, 5.85, 37.1], [-2.95, 5.85, 35.11], [-2.94, 5.85, 33.13], [-0.01, 5.85, 32.75], [-2.94, 5.85, 30.39], [-0.01, 5.84, 29.92], [-0.0, 5.85, 27.97], [-5.87, 5.86, 25.98], [-2.94, 5.85, 26.05]], "relaxed_positions_A": [[-2.94, 5.84, 6.61], [-1.47, 1.44, 6.6], [-2.94, 2.91, 6.61], [-1.47, 4.37, 6.6], [-1.47, 1.44, 8.71], [-2.94, 2.91, 8.73], [-1.47, 4.37, 8.71], [-2.94, 5.84, 8.73], [-2.94, 2.91, 10.81], [-1.47, 4.37, 10.83], [-2.94, 5.84, 10.81], [-1.47, 1.44, 10.83], [-1.47, 4.37, 12.92], [-2.94, 5.84, 12.92], [-1.47, 1.44, 12.92], [-2.94, 2.91, 12.92], [-2.94, 5.84, 15.0], [-1.47, 1.45, 15.0], [-2.94, 2.91, 15.0], [-1.47, 4.38, 15.0], [-1.47, 1.45, 17.07], [-2.94, 2.92, 17.07], [-1.47, 4.38, 17.07], [-2.94, 5.85, 17.07], [-2.94, 2.92, 19.18], [-1.47, 4.38, 19.16], [-2.94, 5.85, 19.14], [-1.47, 1.45, 19.16], [-1.47, 4.39, 21.26], [-2.93, 5.85, 21.19], [-1.47, 1.46, 21.26], [-2.93, 2.92, 21.28], [-2.93, 5.87, 23.16], [-1.47, 1.46, 23.33], [-2.93, 2.93, 23.51], [-1.47, 4.39, 23.33], [-0.0, 5.84, 6.61], [-4.41, 1.44, 6.6], [-0.0, 2.91, 6.61], [-4.41, 4.37, 6.6], [-4.41, 1.44, 8.71], [-0.0, 2.91, 8.73], [-4.41, 4.37, 8.71], [-0.0, 5.84, 8.73], [-0.0, 2.91, 10.81], [-4.41, 4.37, 10.83], [-0.0, 5.84, 10.81], [-4.41, 1.44, 10.83], [-4.4, 4.37, 12.92], [-5.87, 5.84, 12.92], [-4.4, 1.44, 12.92], [-5.87, 2.91, 12.92], [-5.87, 5.84, 15.0], [-4.4, 1.45, 15.0], [-5.87, 2.91, 15.0], [-4.4, 4.38, 15.0], [-4.4, 1.45, 17.07], [-5.87, 2.92, 17.07], [-4.4, 4.38, 17.07], [-5.87, 5.85, 17.07], [-5.87, 2.92, 19.14], [-4.4, 4.38, 19.16], [-5.87, 5.85, 19.18], [-4.4, 1.45, 19.16], [-4.4, 4.39, 21.26], [-5.87, 5.85, 21.28], [-4.4, 1.46, 21.26], [-5.87, 2.92, 21.19], [-5.87, 5.86, 23.51], [-4.4, 1.46, 23.33], [-5.87, 2.94, 23.16], [-4.4, 4.39, 23.33], [-0.0, 2.92, 44.48], [-2.94, 2.92, 44.04], [-2.94, 2.92, 42.07], [-2.94, 2.91, 40.1], [-0.01, 2.92, 39.72], [-2.94, 2.92, 37.36], [-0.01, 2.91, 36.98], [-0.01, 2.91, 35.0], [-0.01, 2.91, 33.01], [-2.94, 2.92, 32.63], [-0.01, 2.92, 30.27], [-2.94, 2.91, 29.89], [-2.94, 2.92, 27.92], [-2.93, 2.92, 25.95], [-5.87, 2.92, 25.86], [-2.94, 5.85, 44.48], [-0.0, 5.85, 44.04], [-0.01, 5.85, 42.07], [-0.01, 5.85, 40.1], [-2.94, 5.85, 39.72], [-0.01, 5.85, 37.36], [-2.94, 5.85, 36.98], [-2.94, 5.85, 35.0], [-2.94, 5.85, 33.01], [-0.01, 5.85, 32.63], [-2.94, 5.85, 30.27], [-0.01, 5.85, 29.89], [-0.0, 5.85, 27.92], [-5.87, 5.85, 25.95], [-2.93, 5.85, 25.86]], "largest_force_eV_per_A": 0.04}, "run_times": ["structure search with the learned potential PET-MAD and D3 (102 atoms): 160 s on 16 vCPUs (AMD EPYC).", "r²SCAN+rVV10 potentials and edges of a bulk crystal in our DFT code, 2 runs (4 to 5 atoms): 5 to 7 s each on 16 vCPUs (AMD EPYC).", "HSE06 band edges of a bulk crystal in our DFT code, 2 runs (4 to 5 atoms): 8 to 9 s each on 16 vCPUs (AMD EPYC).", "r²SCAN+rVV10 relaxation of a slab in our DFT code (102 atoms): 11,878 s on 16 vCPUs (Intel Xeon).", "r²SCAN+rVV10 relaxation of a slab in our DFT code, 3 runs (30 to 102 atoms): 78 to 1,030 s each on 16 vCPUs (Intel Xeon).", "r²SCAN+rVV10 single point of a slab in our DFT code, 3 runs (30 to 102 atoms): 45 to 456 s each on 16 vCPUs (Intel Xeon)."]}